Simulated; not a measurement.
{"formula": "Ag3Sb3O6(PO4)2", "space_group": "P2_1/c", "property": "Bader charges", "method": {"name": "r²SCAN, with Bader's analysis of the density", "program": "our DFT code", "known_error": "In our tests on over 100 crystals, our DFT code's and VASP's mean charges of an element differed by 0.01 e in the median, and by about 0.3 e at most, in perchlorates, where our DFT code's match a calculation with all the electrons."}, "notes": ["Sites are numbered by element in the order of the structure's list, and are given only where an element's atoms differ by 0.05 e or more.", "A Bader charge is not an oxidation state: in a salt it's usually smaller, and in an alloy it also counts how the atoms share the space.", "Our own script averages the atoms' charges, and gives any maximum of the density on a bond between two like atoms of a non-metal or metalloid to those atoms.", "The values leave out spin–orbit coupling.", "The remaining notes are on the crystal's structure and ground state.", "r²SCAN puts Cu's and Ag's filled d levels too high, so such a compound's gap is typically 0.8 to 1.5 eV too narrow, and can close."], "values": {"mean_charges_e": {"Ag": 0.74, "Sb": 3.17, "P": 3.87, "O": -1.39}, "charges_of_unlike_sites_e": {"O1": -1.26, "O2": -1.26, "O3": -1.26, "O4": -1.48, "O5": -1.49, "O6": -1.49, "O7": -1.5}, "mean_basin_volumes_Å3": {"Ag": 18.2, "Sb": 8.8, "P": 2.8, "O": 13.4}}, "structure": {"cell": {"a": 6.328, "b": 7.31, "c": 12.485, "beta": 108.57}, "sites": [["Ag", "2a", 0, 0, 0], ["Ag", "4e", 0.4526, 0.2016, 0.0584], ["Sb", "2c", 0, 0, 0.5], ["Sb", "4e", 0.0248, 0.2361, 0.2531], ["P", "4e", 0.418, 0.7249, 0.1668], ["O", "4e", 0.0371, 0.705, 0.9063], ["O", "4e", 0.072, 0.0104, 0.8021], ["O", "4e", 0.1182, 0.1759, 0.416], ["O", "4e", 0.2995, 0.7305, 0.7558], ["O", "4e", 0.3163, 0.5436, 0.1048], ["O", "4e", 0.3403, 0.1821, 0.26], ["O", "4e", 0.3986, 0.6201, 0.5854]], "relaxed_in": "r²SCAN", "starting_structure": "a guess, made by putting other elements into another crystal's structure, and relaxing or resizing it with learned potentials"}, "ground_state": {"method": "r²SCAN", "program": "our DFT code", "energy_above_hull_meV_per_atom": 0, "magnetic_order": "none"}, "run_times": {"this_property": ["Our DFT code, r²SCAN single point with Bader charges (44 atoms, 72 k-points): 40 s on 16 vCPUs (AMD EPYC)."]}}